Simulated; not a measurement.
{"series": "Ordered monolayers: R = 11-hydroxyundecyl; bare Al(111); 4.84 molecules per nm²", "what_changes": "the head", "about": "These values are gathered from the members' own records, and the series may have further members that aren't given here. A pair of members is compared in the methods that have both. The methods disagree on it if two put it in opposite orders, each by more than any stated margin, and it's otherwise too close to tell if one is within that margin. Signs are counted likewise. A percentage is null where the mean size is within the margin. Agreement between methods doesn't show that they're right.", "quantities": [{"quantity": "the energy of the equation, per molecule, in eV", "methods_and_checks": ["Plane-wave PAW DFT in VASP 6.6.1, at 0 K with no vibrations. rev-vdW-DF2 relaxed the structures, and r²SCAN+rVV10, optB88-vdW and BEEF-vdW are single points on those. This slab is thin: in single points with six more planes, three layers bound 0.05 to 0.14 eV (3 to 4%) more weakly, and their changes of work function were up to 0.1 eV (8%) more negative. These calculations missed our marks against measured monolayers, as their changes of work function are off by 69 to 87%, mostly too negative, and their energies are unchecked. A second, harder search of 55 random layers found a packing over 0.1 eV lower for 3 of them, by up to 0.3 eV (16%). It moved their changes of work function, which depend strongly on the packing, by about 0.14 eV (12%) on average, and by up to 1.6 eV."], "members": [{"member": "R–COOH → RCOO* + ½ H₂", "rev-vdW-DF2": -2.68, "r²SCAN+rVV10": -2.72, "optB88-vdW": -3.22, "BEEF-vdW": -2.33}, {"member": "R–PO(OH)₂ → RPO₃H* + ½ H₂", "rev-vdW-DF2": -3.33, "r²SCAN+rVV10": -3.41, "optB88-vdW": -3.91, "BEEF-vdW": -2.75}, {"member": "R–SH → RS* + ½ H₂", "rev-vdW-DF2": -2.09, "r²SCAN+rVV10": -2.02, "optB88-vdW": -2.52, "BEEF-vdW": -1.61}], "agreement": {"margin": 0.1, "all methods": {"on_each_member's_sign": {"agree": 3, "disagree": 0}, "on_each_pair's_order": {"agree": 3, "disagree": 0}}, "r²SCAN+rVV10 against rev-vdW-DF2": {"on_each_member's_sign": {"agree": 3, "disagree": 0}, "on_each_pair's_order": {"agree": 3, "disagree": 0}, "mean_difference": -0.0167, "mean_absolute_difference_as_percent_of_the_mean_size": 2.3, "mean_absolute_difference_in_changes_between_members_as_percent_of_their_mean_size": 12.1}, "optB88-vdW against rev-vdW-DF2": {"on_each_member's_sign": {"agree": 3, "disagree": 0}, "on_each_pair's_order": {"agree": 3, "disagree": 0}, "mean_difference": -0.517, "mean_absolute_difference_as_percent_of_the_mean_size": 19.1, "mean_absolute_difference_in_changes_between_members_as_percent_of_their_mean_size": 12.1}, "BEEF-vdW against rev-vdW-DF2": {"on_each_member's_sign": {"agree": 3, "disagree": 0}, "on_each_pair's_order": {"agree": 3, "disagree": 0}, "mean_difference": 0.47, "mean_absolute_difference_as_percent_of_the_mean_size": 17.4, "mean_absolute_difference_in_changes_between_members_as_percent_of_their_mean_size": 18.5}}}, {"quantity": "the change of work function, in eV"}]}